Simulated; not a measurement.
{"formula": "Sr2PtScO6", "space_group": "C2/m", "property": "band gap", "method": {"name": "HSE06, without phonons or spin–orbit coupling", "program": "dft", "known_error": "In our tests HSE06 and r²SCAN disagreed on which magnets are half-metals, as on Co₂MnSi and Co₂FeSi, and we have no test of one spin's gap against measurement."}, "notes": ["HSE06 exaggerates a metal's splitting of the spins, and can make a half-metal of one that really has no such gap, or no moments.", "The calculation keeps the crystal's symmetry, so it could miss a gap that needs orbitals or charges to order, or atoms to pair.", "Spin–orbit coupling, which is left out, can open a gap in a partly filled 4d or 5d shell.", "The remaining notes are on the crystal's structure and ground state.", "Without a U, r²SCAN can turn an insulating oxide or halide with moments into a metal.", "The magnetic orders were compared without spin–orbit coupling, which is strong on Pt, and can change which is lowest.", "r²SCAN can give a metal moments that are too large, or that the real one lacks, and can choose the wrong order."], "caution": "The crystal's structure or ground state is in some doubt; see the notes after the results.", "values": {"band_gap_eV": 0.0, "gap_of_one_spin_eV": 3.68, "sizes_of_the_largest_moments_within_atomic_spheres_μB": {"Pt": 0.38, "O": 0.12}}, "structure": {"cell": {"a": 9.77, "b": 5.634, "c": 5.691, "beta": 125.46}, "sites": [["Sr", "4i", 0.2508, 0, 0.7542], ["Pt", "2a", 0, 0, 0], ["Sc", "2d", 0, 0.5, 0.5], ["O", "4i", 0.2439, 0, 0.2995], ["O", "8j", 0.0294, 0.2448, 0.7857]], "relaxed_in": "r²SCAN", "starting_structure": "a guess, made by putting other elements into another crystal's structure, and relaxing or resizing it with learned potentials"}, "ground_state": {"method": "r²SCAN", "program": "dft", "energy_above_hull_meV_per_atom": 0, "band_gap_eV": 0.0, "band_gap_with_spin_orbit_eV": 0.0, "magnetic_order": "ferromagnetic"}, "notes_on_the_results": {"notes": ["It is a half-metal in HSE06: the majority spin has a gap of 3.68 eV, with the Fermi level about 0.2 eV above the gap's lower edge.", "In r²SCAN it isn't a half-metal.", "The remaining notes are on the crystal's structure and ground state.", "Learned potentials relaxed some other structures of this formula and put them higher, and DFT didn't calculate them, so one may still be lower.", "Spin–orbit coupling takes the ground state's largest spin moment from 0.33 to 0.06 μB."]}, "run_times": {"this_property": ["HSE06 single point with band energies (10 atoms, 5×5×5 k-mesh, bands at 11 k-points, spin-polarised): 7.5 min on 16 vCPUs (AMD EPYC).", "PBEsol+U single point, 6 runs (10 atoms, 3×3×3 k-mesh, spin-polarised): 5 to 8 s each on 4 vCPUs (AMD EPYC), summing to 41 s.", "PBEsol+U search for the lowest filling of the orbitals (10 atoms, 3×3×3 k-mesh, spin-polarised, light settings): 7 s on 4 vCPUs (AMD EPYC).", "HSE06 single point with band energies, with its SCF unconverged, 2 runs (10 atoms, 5×5×5 k-mesh, bands at 11 k-points, spin-polarised): 62 s to 1.7 min each on 16 vCPUs (AMD EPYC).", "Together these used 2.8 vCPU-hours."]}}